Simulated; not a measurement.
{"material": "amorphous Sb₁₀Si₆S₈₄", "family": "chalcogenide glasses", "design": {"Ge": 0, "As": 0, "Sb": 10, "Si": 6, "Ga": 0, "chalcogens": {"S": 100}}, "nominal_atomic_percent": {"Sb": 10, "Si": 6, "S": 84.0}, "method": "One small cell of this glass. Two learned potentials were used, both NEPs fitted to r²SCAN-D3. The second is the first, fitted further with 1,739 structures of Sb with S, Se or Te. The second quenched this cell from the melt, at the density of its own larger glasses. The first's quench, which is also among the runs, only gave the glass's own record its density. r²SCAN-D3 in the DFT code relaxed the atoms without spin, with the volume held, and HSE06 was run on the result. A gap lies between a cell's highest filled and lowest empty levels at Γ. The gap without tail states leaves about four orbitals per hundred atoms out of each band. The formation energy is from the elements' crystals, with no correction. The quench is many orders of magnitude faster than any real melt's, and the glass has no hydrogen or pores, so a deposited film may be denser or lighter. This composition may crystallise or unmix when it is really melted. The potentials' structures are approximate, which can leave the gaps a little too narrow, and the second's haven't been compared with measurements. No glass with Sb and without Ge was compared with measurements.", "check_against_measurements": "None of these values has been checked against measurements.", "atoms_in_the_cell": {"S": 68, "Sb": 8, "Si": 5}, "shows_crystalline_order": false, "formation_energy_ev_per_atom": -0.111, "r2scan_gap_ev": null, "r2scan_gap_without_tail_states_ev": 2.403, "hse06_gap_ev": null, "hse06_gap_without_tail_states_ev": 3.1, "relaxation": {"converged": true, "largest_force_left_ev_per_angstrom": 0.041}, "structure_from_the_learned_potential": {"cubic_cell_side_angstrom": 13.198, "positions_angstrom": {"S": [[5.148, 11.131, 2.759], [3.478, 1.39, 3.266], [3.045, 1.247, 12.823], [3.814, 12.543, 7.316], [8.09, 3.516, 9.966], [2.299, 12.677, 11.998], [12.305, 5.314, 0.378], [0.391, 9.899, 3.183], [6.717, 12.777, 8.931], [3.815, 6.329, 8.974], [2.099, 4.482, 11.764], [7.033, 10.997, 5.808], [1.437, 1.761, 9.791], [0.588, 9.065, 10.576], [2.321, 4.571, 4.318], [7.022, 2.318, 2.9], [8.651, 5.464, 0.891], [9.873, 13.094, 5.311], [11.421, 6.934, 12.599], [7.171, 11.495, 10.391], [8.666, 2.523, 11.617], [12.947, 2.965, 2.193], [4.706, 3.026, 10.366], [8.978, 6.033, 5.171], [10.383, 11.434, 4.188], [1.075, 10.79, 7.852], [0.034, 1.096, 2.996], [4.673, 13.197, 9.072], [8.607, 1.11, 2.525], [8.099, 6.92, 9.188], [9.924, 9.73, 9.318], [9.987, 1.465, 4.023], [5.766, 7.928, 0.201], [7.396, 8.151, 12.205], [1.695, 1.738, 6.278], [10.088, 10.971, 7.746], [4.937, 2.841, 5.87], [0.012, 2.909, 6.318], [0.594, 8.93, 8.507], [11.322, 13.134, 0.565], [5.384, 5.769, 7.834], [8.137, 4.291, 5.748], [2.929, 8.629, 1.69], [0.664, 6.11, 1.494], [11.339, 11.581, 12.508], [2.422, 8.511, 11.242], [1.13, 9.581, 1.322], [9.866, 7.775, 8.647], [11.238, 0.671, 10.139], [9.553, 3.288, 6.996], [7.83, 8.953, 3.349], [12.288, 12.259, 10.787], [12.135, 6.198, 6.979], [1.939, 10.875, 4.161], [3.771, 11.306, 12.429], [10.733, 7.699, 2.678], [3.807, 9.999, 10.869], [6.669, 7.347, 7.733], [12.731, 6.443, 5.054], [7.157, 1.186, 12.169], [5.213, 4.297, 0.583], [0.046, 12.977, 1.487], [8.875, 9.006, 0.138], [4.602, 8.633, 4.723], [7.931, 12.527, 12.054], [3.143, 10.658, 7.541], [11.938, 4.257, 9.606], [8.507, 2.247, 8.313]], "Sb": [[4.449, 5.223, 11.437], [0.567, 4.639, 8.042], [10.882, 5.459, 3.643], [5.613, 0.962, 4.463], [6.394, 6.091, 1.76], [9.115, 9.693, 5.441], [12.676, 2.499, 11.133], [1.99, 4.037, 1.934]], "Si": [[3.577, 9.821, 3.323], [2.82, 2.573, 11.141], [6.194, 9.943, 4.19], [3.069, 2.701, 4.891], [9.834, 7.239, 0.836]]}}, "structure_relaxed_by_dft": {"cubic_cell_side_angstrom": 13.198, "positions_angstrom": {"S": [[5.126, 11.237, 3.14], [3.245, 0.824, 3.831], [4.16, 1.606, 12.487], [3.826, 12.568, 7.502], [8.694, 3.62, 9.588], [2.83, 0.029, 12.858], [12.094, 4.799, 0.51], [0.423, 9.586, 3.282], [6.643, 12.927, 9.171], [3.542, 7.191, 9.176], [2.224, 4.612, 11.947], [7.278, 10.684, 6.031], [2.016, 2.034, 9.637], [0.726, 9.497, 10.892], [2.447, 4.326, 4.125], [6.515, 2.073, 2.919], [8.588, 5.629, 0.873], [9.922, 13.144, 5.12], [11.554, 6.464, 12.624], [7.125, 11.624, 10.574], [9.216, 1.95, 10.604], [12.776, 2.293, 2.64], [5.059, 3.881, 10.362], [9.196, 6.015, 5.437], [10.821, 11.371, 4.613], [1.317, 10.508, 7.697], [13.033, 0.244, 2.528], [4.579, 0.091, 9.279], [7.852, 0.566, 2.493], [7.249, 6.796, 9.248], [9.307, 9.335, 9.209], [9.667, 0.99, 3.368], [6.126, 8.436, 0.374], [7.653, 8.343, 12.228], [1.037, 1.683, 6.092], [10.62, 10.024, 7.94], [4.522, 2.709, 6.288], [12.822, 3.168, 6.327], [0.794, 8.952, 8.894], [11.005, 13.009, 13.044], [4.501, 6.178, 7.778], [8.071, 4.354, 5.015], [2.958, 8.38, 1.949], [0.394, 5.475, 1.813], [11.147, 11.717, 11.484], [2.527, 8.935, 11.7], [1.198, 9.375, 1.417], [9.139, 7.233, 8.868], [11.991, 0.83, 9.105], [8.519, 2.824, 6.312], [7.97, 9.168, 3.163], [12.617, 12.386, 10.172], [12.1, 6.36, 7.334], [1.895, 10.816, 4.117], [4.004, 11.568, 12.999], [10.961, 7.722, 2.662], [3.926, 10.389, 11.291], [6.239, 7.106, 7.338], [12.613, 7.072, 5.482], [7.43, 1.567, 11.771], [5.089, 4.843, 0.797], [13.013, 12.859, 0.608], [9.383, 9.024, 13.144], [4.809, 8.435, 4.695], [7.635, 12.915, 12.365], [3.414, 10.569, 7.515], [12.359, 4.458, 9.848], [7.406, 3.116, 8.045]], "Sb": [[4.395, 5.787, 11.802], [0.651, 4.723, 7.923], [11.22, 5.629, 3.996], [5.492, 0.919, 4.859], [6.518, 6.47, 1.941], [9.32, 9.485, 5.292], [13.009, 2.326, 10.79], [1.724, 3.374, 1.968]], "Si": [[3.632, 9.736, 3.481], [3.275, 2.968, 11.057], [6.356, 9.894, 4.286], [2.778, 2.471, 5.088], [10.057, 7.161, 0.816]]}}, "notes_on_the_results": {"why_null": "Values of r2scan_gap_ev and hse06_gap_ev that aren't known to be sound are left out."}, "run_times": ["the first learned potential's quench at 0.5 K/ps in LAMMPS, 4 melts to a run, 4 runs (400 atoms): 4,806 to 5,926 s each on 4 vCPUs (AMD EPYC).", "the second learned potential's quench at 0.5 K/ps in LAMMPS, 16 melts to a run: 6,597 s on 16 vCPUs (AMD EPYC).", "the second learned potential's quench of small cells in LAMMPS, 6 cells to a run: 125 s on 8 vCPUs (Intel Xeon).", "r²SCAN-D3 relaxation of the atoms in the DFT code, 6 cells to a run: 277 s on 16 vCPUs (AMD EPYC).", "HSE06 single point, 6 cells to a run: 235 s on 16 vCPUs (Intel Xeon).", "r²SCAN-D3 single point, 6 cells to a run: 40 s on 16 vCPUs (Intel Xeon)."]}